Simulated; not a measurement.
{"material": "P-31m CdAs₂O₆(10-11) on P-3m1 HfS₂(0001)", "family": "junctions of semiconductors and insulators", "design": {"substrate": "HfS2", "film": "CdAs2O6", "fit": 1}, "method": "One abrupt interface between two stoichiometric slabs in vacuum, at 0 K, with the film strained to the substrate. Indices are on the axes of each space group's standard setting. Each crystal was relaxed beforehand in r²SCAN+rVV10 in VASP. The learned potential PET-MAD ranked its faces and endings, and with D3 chose the arrangement, and but for magnetic metals and some other magnets set the film's thinning and inner displacements and each slab's far face, which DFT holds as they are. r²SCAN+rVV10 in our DFT code (PAW, 480 eV, dipole correction) relaxed up to 6 Å on each side of the interface, and the same atoms of each slab alone, for up to three pairs of endings. The values are those of the pair with the highest work of separation less the cost of its two cuts, which is the potential's less what the bare slabs gain in DFT. Band edges are those of the unstrained bulk crystals in HSE06, plus any spin–orbit shift from r²SCAN in VASP, lined up by the atoms' potentials in each slab's middle, and followed to the interface along any field there.", "check_against_measurements": {"summary": "The valence offsets were compared with published measurements on 103 pairs, whatever face was measured, and the conduction offsets on 40, many of them derived from measured gaps. They were 0.91 and 0.93 eV off (root mean square). Half of the valence offsets were within 0.38 eV, but 19 missed by over 1 eV, and the worst by 3.9 eV. Sorted afterwards, those with a face that is said to be made neutral by a partly filled plane, or with a warning of a field, did no better than predicting no change, and those with a gap of over 6 eV were about 1.2 eV off. The work and the dipole are unchecked. About a fifth of the library was added after this comparison: most of its magnets, ordered alloys and semimetals, every crystal of over 24 atoms, and those with Pr, Nd or a noble gas.", "properties": {"valence offset": {"bar": "missed, with a mean error in a change of 0.92 eV, against a bar of 0.35 and 1.76 for predicting no change", "least_change_taken_as_resolved": "0.95 eV"}, "conduction offset": {"bar": "missed, with a mean error in a change of 0.70 eV, against a bar of 0.35 and 1.42 for predicting no change", "least_change_taken_as_resolved": "0.95 eV"}}}, "warnings": ["Nothing tests how far the two crystals would react in time, or whether this interface could be grown. Other faces, endings or oxygen contents can give very different values."], "substrate": {"formula": "HfS2", "space_group": "P-3m1", "lattice_lengths_A": [3.63, 3.63, 5.885], "face": "(0001)", "cells_in_the_ending": 1, "outer_planes_before_relaxing": "S, Hf at 1.4 Å, S at 2.9 Å", "on_the_relaxed_bare_face": "each element's outermost atom lies at a depth of 0.0 Å for S and 1.4 Å for Hf", "hse06_gap_eV": 1.85, "r2scan_rvv10_gap_without_spin_orbit_coupling_eV": 1.33, "spin_orbit_coupling_included": true, "bare_ionisation_energy_eV": 6.81, "bare_electron_affinity_eV": 4.96}, "film": {"formula": "CdAs2O6", "space_group": "P-31m", "lattice_lengths_A": [4.844, 4.844, 4.877], "face": "(10-11)", "cells_in_the_ending": 1, "outer_planes_before_relaxing": "O₂, AsO at 0.7 Å, CdO at 1.2 Å, As at 1.6 Å", "on_the_relaxed_bare_face": "each element's outermost atom lies at a depth of 0.0 Å for O, 0.7 Å for As and 1.0 Å for Cd", "note": "The lattice lengths are the unstrained crystal's, and the bare levels the strained film's.", "hse06_gap_eV": 4.22, "r2scan_rvv10_gap_without_spin_orbit_coupling_eV": 3.05, "spin_orbit_coupling_included": true, "bare_ionisation_energy_eV": 9.38, "bare_electron_affinity_eV": 5.16}, "fit": "3 cells of CdAs₂O₆(10-11) on 8 of HfS₂(0001), with [1-10-1] along [5-4-10], in 91.3 Å² and 258 atoms; the film is strained by −0.1% and −2.3% in the plane and +1.4% along its normal", "values": {"valence_offset_eV": -2.25, "conduction_offset_eV": 0.12, "work_of_separation_J_per_m2": 0.31, "shortest_distance_across_A": 2.89, "interface_dipole_eV": 0.32, "alignment": "between types I and II, as the two conduction edges are nearly level"}, "standard_errors": {}, "definitions": {"valence_offset_eV": "The film's valence edge less the substrate's.", "conduction_offset_eV": "The film's conduction edge less the substrate's.", "work_of_separation_J_per_m2": "The energy to part the interface into two relaxed slabs, with the film still strained.", "shortest_distance_across_A": "The shortest distance between an atom of the substrate and one of the film.", "interface_dipole_eV": "How far joining raises the film's levels against the substrate's, from where a common vacuum level puts them."}, "search": ["the learned potential PET-MAD, with D3's dispersion, relaxed 32 placings, and has a work of separation of 0.32 J/m² for this one", "HfS₂ ends, before relaxing and in one cell of its face, in S, Hf at 1.4 Å, S at 2.9 Å", "CdAs₂O₆ ends, before relaxing and in one cell of its face, in O₂, AsO at 0.7 Å, CdO at 1.2 Å, As at 1.6 Å"], "other_endings": [], "bonding": "shortest distance across 2.89 Å (O–S, the film's atom first); contacts within 1.17 times their covalent radii and 0.7 Å of both atoms' shortest: none", "structure": {"cell_A": [[-1.815, 9.431, 0.0], [-9.075, -3.144, 0.0], [0.0, 0.0, 56.0]], "symbols": "S Hf S S Hf S S Hf S S Hf S S Hf S S Hf S S Hf S S Hf S S Hf S S Hf S S Hf S S Hf S S Hf S S Hf S S Hf S S Hf S S Hf S S Hf S S Hf S S Hf S S Hf S S Hf S S Hf S S Hf S S Hf S S Hf S S Hf S S Hf S S Hf S S Hf S S Hf S S Hf S O O As O Cd O As O O O O As O Cd O As O O O O As O Cd O As O O O O As O Cd O As O O O O As O Cd O As O O O O As O Cd O As O O O O As O Cd O As O O O O As O Cd O As O O O O As O Cd O As O O O O As O Cd O As O O O O As O Cd O As O O O O As O Cd O As O O O O As O Cd O As O O O O As O Cd O As O O O O As O Cd O As O O O O As O Cd O As O O O O As O Cd O As O O O O As O Cd O As O O", "substrate_atoms": 96, "positions_from_the_learned_potential_A": [[-5.45, 1.04, 7.38], [-7.27, -0.01, 8.82], [-7.26, 2.09, 10.25], [-5.44, 1.05, 13.26], [-7.26, -0.0, 14.7], [-7.26, 2.1, 16.14], [-5.44, 1.05, 19.15], [-7.26, -0.0, 20.58], [-7.26, 2.1, 22.02], [-5.48, 1.09, 25.05], [-7.28, 0.02, 26.49], [-7.28, 2.12, 27.95], [-7.26, 4.18, 7.38], [-9.08, 3.13, 8.82], [-9.08, 5.23, 10.25], [-7.26, 4.19, 13.26], [-9.07, 3.14, 14.7], [-9.07, 5.24, 16.14], [-7.26, 4.19, 19.15], [-9.07, 3.14, 20.58], [-9.07, 5.24, 22.02], [-7.26, 4.17, 25.03], [-9.09, 3.17, 26.48], [-9.09, 5.29, 27.83], [-1.82, 1.04, 7.38], [-3.64, -0.01, 8.82], [-3.63, 2.09, 10.25], [-1.81, 1.05, 13.26], [-3.63, -0.0, 14.7], [-3.63, 2.1, 16.14], [-1.81, 1.05, 19.15], [-3.63, -0.0, 20.58], [-3.63, 2.1, 22.02], [-1.84, 1.11, 25.02], [-3.64, 0.0, 26.43], [-3.64, 2.08, 27.92], [-3.63, 4.18, 7.38], [-5.45, 3.13, 8.82], [-5.45, 5.23, 10.25], [-3.63, 4.19, 13.26], [-5.44, 3.14, 14.7], [-5.44, 5.24, 16.14], [-3.63, 4.19, 19.15], [-5.44, 3.14, 20.58], [-5.44, 5.24, 22.02], [-3.64, 4.2, 25.07], [-5.46, 3.17, 26.53], [-5.48, 5.29, 27.9], [-5.45, 7.33, 7.38], [-7.27, 6.27, 8.82], [-5.45, -1.06, 10.25], [-5.44, 7.33, 13.26], [-7.26, 6.29, 14.7], [-5.44, -1.05, 16.14], [-5.44, 7.33, 19.15], [-7.26, 6.29, 20.58], [-5.44, -1.05, 22.02], [-5.44, 7.35, 24.99], [-7.29, 6.3, 26.39], [-5.45, -1.06, 27.83], [-7.26, -2.1, 7.38], [-1.82, 9.42, 8.82], [-9.08, -1.06, 10.25], [-7.26, -2.1, 13.26], [0.0, 0.0, 14.7], [-9.07, -1.05, 16.14], [-7.26, -2.1, 19.15], [0.0, 0.0, 20.58], [-9.07, -1.05, 22.02], [-7.29, -2.05, 25.0], [-0.03, 0.02, 26.43], [-9.08, -1.06, 27.93], [-9.08, 1.04, 7.38], [-1.82, 3.13, 8.82], [-1.82, 5.23, 10.25], [-9.07, 1.05, 13.26], [-1.81, 3.14, 14.7], [-1.81, 5.24, 16.14], [-9.07, 1.05, 19.15], [-1.81, 3.14, 20.58], [-1.81, 5.24, 22.02], [-9.1, 1.06, 25.06], [-1.82, 3.17, 26.53], [-1.83, 5.29, 27.92], [-1.82, 7.33, 7.38], [-3.64, 6.27, 8.82], [-3.63, 8.38, 10.25], [-1.81, 7.33, 13.26], [-3.63, 6.29, 14.7], [-3.63, 8.38, 16.14], [-1.81, 7.33, 19.15], [-3.63, 6.29, 20.58], [-3.63, 8.38, 22.02], [-1.83, 7.34, 25.02], [-3.65, 6.31, 26.48], [-3.65, 8.42, 27.88], [-9.85, 1.95, 48.59], [-7.22, 1.58, 48.62], [-1.65, 1.6, 47.93], [-2.55, 3.25, 47.94], [-4.77, 3.71, 47.6], [-9.43, -0.4, 47.3], [-1.31, 4.3, 47.08], [-2.46, 5.67, 46.65], [-8.85, 2.0, 46.39], [-4.38, 4.32, 45.43], [-1.75, 3.81, 45.36], [-2.85, 5.18, 44.92], [-6.16, 2.56, 44.62], [-1.72, 1.76, 44.31], [-3.94, 1.96, 44.11], [-4.83, 3.53, 43.83], [-8.4, 0.69, 43.41], [-3.3, 4.39, 43.31], [-1.24, 2.5, 42.2], [-5.22, 3.06, 42.1], [-8.8, 0.22, 41.68], [-9.69, 1.8, 41.4], [-2.83, 5.16, 41.14], [-7.46, 1.2, 40.88], [-1.7, 1.73, 40.61], [-2.85, 3.08, 40.19], [-9.25, -0.56, 40.08], [-4.77, 1.74, 38.98], [-2.09, 1.25, 38.88], [-3.25, 2.61, 38.46], [-4.14, 4.18, 38.18], [-8.77, 0.21, 37.92], [-1.91, 3.58, 37.66], [-2.8, 5.16, 37.38], [-6.38, 2.32, 36.96], [-3.7, 1.83, 36.86], [-8.3, 0.98, 35.76], [-3.19, 4.68, 35.66], [-9.19, -2.35, 35.23], [-1.0, 2.37, 34.95], [-3.22, 2.56, 34.77], [-5.43, 2.82, 34.45], [-8.74, 0.19, 34.15], [-9.85, 1.56, 33.71], [-7.21, 1.06, 33.63], [-2.75, 3.37, 32.68], [-9.14, -0.29, 32.41], [-1.22, 4.21, 32.0], [-4.6, 1.58, 31.76], [-0.17, 0.63, 31.44], [-9.06, 2.11, 31.13], [-3.3, 2.72, 31.13], [-4.38, 3.82, 30.47], [-1.75, 3.42, 30.48], [-7.43, 6.14, 48.59], [-4.8, 5.77, 48.62], [-8.31, 2.65, 47.93], [-9.21, 4.3, 47.94], [-2.35, 7.9, 47.6], [-7.01, 3.79, 47.3], [-7.97, 5.35, 47.08], [-9.12, 6.71, 46.65], [-6.43, 6.19, 46.39], [-1.96, 8.51, 45.43], [-8.4, 4.85, 45.36], [-9.51, 6.23, 44.92], [-3.74, 6.75, 44.62], [-8.37, 2.81, 44.31], [-1.52, 6.15, 44.11], [-2.41, 7.72, 43.83], [-5.98, 4.89, 43.41], [-9.95, 5.44, 43.31], [-7.9, 3.55, 42.2], [-2.8, 7.25, 42.1], [-6.38, 4.41, 41.68], [-7.27, 5.99, 41.4], [-9.48, 6.21, 41.14], [-5.04, 5.39, 40.88], [-8.35, 2.77, 40.61], [-9.51, 4.13, 40.19], [-6.83, 3.63, 40.08], [-2.35, 5.93, 38.98], [-8.75, 2.3, 38.88], [-9.9, 3.66, 38.46], [-1.72, 8.37, 38.18], [-6.35, 4.41, 37.92], [-8.57, 4.63, 37.66], [-9.46, 6.21, 37.38], [-3.96, 6.51, 36.96], [-1.28, 6.02, 36.86], [-5.88, 5.18, 35.76], [-9.85, 5.73, 35.66], [-6.77, 1.84, 35.23], [-7.65, 3.42, 34.95], [-9.88, 3.61, 34.77], [-3.01, 7.01, 34.45], [-6.32, 4.38, 34.15], [-7.43, 5.76, 33.71], [-4.79, 5.25, 33.64], [-9.4, 4.42, 32.69], [-6.7, 3.9, 32.42], [-7.87, 5.26, 32.0], [-2.18, 5.77, 31.77], [-6.83, 1.7, 31.44], [-6.63, 6.32, 31.13], [-9.95, 3.75, 31.15], [-1.94, 7.98, 30.44], [-8.38, 4.45, 30.5], [-3.2, 0.9, 48.59], [-0.56, 0.53, 48.62], [-5.89, 6.84, 47.93], [-4.97, -0.94, 47.94], [-7.19, -0.48, 47.6], [-4.59, 7.98, 47.3], [-3.73, 0.11, 47.08], [-4.88, 1.47, 46.65], [-2.2, 0.95, 46.39], [-6.8, 0.13, 45.43], [-4.17, -0.38, 45.36], [-5.27, 0.99, 44.92], [-8.58, -1.63, 44.62], [-5.95, 7.0, 44.31], [-8.17, 7.2, 44.11], [-7.25, -0.66, 43.83], [-1.75, -0.35, 43.41], [-5.72, 0.2, 43.31], [-5.48, 7.74, 42.2], [-7.64, -1.13, 42.1], [-3.96, 8.61, 41.68], [-3.03, 0.75, 41.4], [-5.25, 0.97, 41.14], [-0.81, 0.15, 40.88], [-5.93, 6.96, 40.61], [-5.27, -1.11, 40.19], [-4.41, 7.82, 40.08], [-7.19, -2.45, 38.98], [-6.33, 6.49, 38.88], [-5.67, -1.58, 38.46], [-6.56, -0.01, 38.18], [-3.93, 8.6, 37.92], [-4.33, -0.61, 37.66], [-5.22, 0.97, 37.38], [-8.8, -1.87, 36.96], [-7.93, 7.07, 36.86], [-1.64, -0.06, 35.76], [-5.61, 0.49, 35.66], [-4.35, 6.03, 35.24], [-5.23, 7.61, 34.95], [-5.64, -1.63, 34.77], [-7.85, -1.38, 34.44], [-3.89, 8.57, 34.15], [-3.19, 0.52, 33.71], [-0.56, 0.01, 33.63], [-5.16, -0.82, 32.7], [-4.29, 8.09, 32.41], [-3.63, 0.02, 31.99], [-8.84, 6.82, 31.77], [-4.41, 5.87, 31.46], [-2.39, 1.07, 31.12], [-5.72, -1.47, 31.16], [-6.81, -0.38, 30.49], [-4.17, -0.77, 30.49]], "relaxed_positions_A": [[-5.45, 1.04, 7.38], [-7.27, -0.01, 8.82], [-7.26, 2.09, 10.25], [-5.44, 1.05, 13.26], [-7.26, 0.0, 14.7], [-7.26, 2.1, 16.14], [-5.44, 1.05, 19.15], [-7.26, 0.0, 20.58], [-7.26, 2.1, 22.02], [-5.49, 1.09, 25.05], [-7.29, 0.02, 26.49], [-7.29, 2.11, 27.96], [-7.26, 4.18, 7.38], [-9.08, 3.13, 8.82], [-9.08, 5.23, 10.25], [-7.26, 4.19, 13.26], [-9.07, 3.14, 14.7], [-9.07, 5.24, 16.14], [-7.26, 4.19, 19.15], [-9.07, 3.14, 20.58], [-9.07, 5.24, 22.02], [-7.27, 4.17, 25.03], [-9.11, 3.18, 26.49], [-9.1, 5.3, 27.84], [-1.82, 1.04, 7.38], [-3.64, -0.01, 8.82], [-3.63, 2.09, 10.25], [-1.81, 1.05, 13.26], [-3.63, 0.0, 14.7], [-3.63, 2.1, 16.14], [-1.81, 1.05, 19.15], [-3.63, 0.0, 20.58], [-3.63, 2.1, 22.02], [-1.85, 1.11, 25.02], [-3.65, 0.01, 26.43], [-3.65, 2.07, 27.94], [-3.63, 4.18, 7.38], [-5.45, 3.13, 8.82], [-5.45, 5.23, 10.25], [-3.63, 4.19, 13.26], [-5.44, 3.14, 14.7], [-5.44, 5.24, 16.14], [-3.63, 4.19, 19.15], [-5.44, 3.14, 20.58], [-5.44, 5.24, 22.02], [-3.65, 4.19, 25.08], [-5.47, 3.17, 26.52], [-5.5, 5.29, 27.9], [-5.45, 7.33, 7.38], [-7.27, 6.27, 8.82], [-5.45, -1.06, 10.25], [-5.44, 7.33, 13.26], [-7.26, 6.29, 14.7], [-5.44, -1.05, 16.14], [-5.44, 7.33, 19.15], [-7.26, 6.29, 20.58], [-5.44, -1.05, 22.02], [-5.45, 7.35, 24.98], [-7.3, 6.31, 26.39], [-5.46, -1.06, 27.83], [-7.26, -2.1, 7.38], [-1.82, 9.42, 8.82], [-9.08, -1.06, 10.25], [-7.26, -2.1, 13.26], [0.0, 0.0, 14.7], [-9.07, -1.05, 16.14], [-7.26, -2.1, 19.15], [0.0, 0.0, 20.58], [-9.07, -1.05, 22.02], [-7.31, -2.05, 24.99], [-0.04, 0.02, 26.43], [-9.09, -1.06, 27.94], [-9.08, 1.04, 7.38], [-1.82, 3.13, 8.82], [-1.82, 5.23, 10.25], [-9.07, 1.05, 13.26], [-1.81, 3.14, 14.7], [-1.81, 5.24, 16.14], [-9.07, 1.05, 19.15], [-1.81, 3.14, 20.58], [-1.81, 5.24, 22.02], [-9.11, 1.07, 25.07], [-1.84, 3.17, 26.53], [-1.85, 5.29, 27.94], [-1.82, 7.33, 7.38], [-3.64, 6.27, 8.82], [-3.63, 8.38, 10.25], [-1.81, 7.33, 13.26], [-3.63, 6.29, 14.7], [-3.63, 8.38, 16.14], [-1.81, 7.33, 19.15], [-3.63, 6.29, 20.58], [-3.63, 8.38, 22.02], [-1.84, 7.34, 25.02], [-3.66, 6.31, 26.47], [-3.67, 8.42, 27.88], [-9.83, 1.94, 48.59], [-7.19, 1.57, 48.62], [-1.63, 1.59, 47.93], [-2.53, 3.24, 47.94], [-4.75, 3.7, 47.6], [-9.4, -0.41, 47.3], [-1.29, 4.29, 47.08], [-2.44, 5.66, 46.65], [-8.83, 1.98, 46.38], [-4.36, 4.31, 45.42], [-1.72, 3.8, 45.36], [-2.83, 5.17, 44.92], [-6.14, 2.55, 44.62], [-1.69, 1.75, 44.31], [-3.92, 1.95, 44.11], [-4.8, 3.52, 43.83], [-8.38, 0.68, 43.41], [-3.28, 4.38, 43.31], [-1.22, 2.49, 42.2], [-5.2, 3.05, 42.1], [-8.77, 0.21, 41.68], [-9.66, 1.78, 41.4], [-2.8, 5.15, 41.14], [-7.44, 1.19, 40.88], [-1.68, 1.71, 40.61], [-2.83, 3.07, 40.18], [-9.22, -0.57, 40.08], [-4.75, 1.73, 38.98], [-2.07, 1.24, 38.87], [-3.22, 2.6, 38.46], [-4.12, 4.17, 38.17], [-8.75, 0.2, 37.92], [-1.89, 3.57, 37.66], [-2.78, 5.15, 37.38], [-6.35, 2.31, 36.96], [-3.67, 1.82, 36.86], [-8.27, 0.97, 35.75], [-3.17, 4.68, 35.65], [-9.17, -2.35, 35.23], [-0.98, 2.36, 34.95], [-3.2, 2.55, 34.77], [-5.42, 2.81, 34.44], [-8.72, 0.19, 34.14], [-9.84, 1.56, 33.72], [-7.2, 1.05, 33.63], [-2.74, 3.36, 32.69], [-9.13, -0.3, 32.41], [-1.21, 4.2, 32.0], [-4.59, 1.58, 31.79], [-0.17, 0.63, 31.43], [-9.06, 2.11, 31.12], [-3.31, 2.71, 31.14], [-4.4, 3.81, 30.49], [-1.76, 3.42, 30.49], [-7.41, 6.13, 48.59], [-4.77, 5.76, 48.62], [-8.28, 2.64, 47.93], [-9.18, 4.29, 47.94], [-2.33, 7.89, 47.6], [-6.98, 3.78, 47.3], [-7.94, 5.34, 47.08], [-9.1, 6.7, 46.65], [-6.41, 6.18, 46.38], [-1.94, 8.5, 45.42], [-8.38, 4.84, 45.36], [-9.48, 6.22, 44.92], [-3.72, 6.74, 44.62], [-8.35, 2.8, 44.31], [-1.5, 6.14, 44.11], [-2.38, 7.71, 43.83], [-5.96, 4.87, 43.41], [-9.93, 5.43, 43.31], [-7.88, 3.54, 42.2], [-2.78, 7.24, 42.1], [-6.35, 4.4, 41.68], [-7.24, 5.98, 41.4], [-9.46, 6.2, 41.14], [-5.02, 5.38, 40.88], [-8.33, 2.76, 40.61], [-9.48, 4.12, 40.18], [-6.8, 3.62, 40.08], [-2.33, 5.92, 38.98], [-8.72, 2.29, 38.87], [-9.88, 3.64, 38.46], [-1.7, 8.36, 38.17], [-6.33, 4.39, 37.92], [-8.54, 4.62, 37.66], [-9.44, 6.19, 37.38], [-3.93, 6.5, 36.96], [-1.25, 6.01, 36.86], [-5.85, 5.16, 35.75], [-9.82, 5.73, 35.65], [-6.75, 1.83, 35.23], [-7.63, 3.41, 34.96], [-9.86, 3.6, 34.77], [-2.99, 7.0, 34.44], [-6.3, 4.38, 34.15], [-7.41, 5.75, 33.71], [-4.77, 5.24, 33.63], [-9.39, 4.42, 32.7], [-6.7, 3.9, 32.41], [-7.86, 5.26, 32.0], [-2.17, 5.77, 31.8], [-6.82, 1.7, 31.41], [-6.63, 6.32, 31.12], [-9.94, 3.75, 31.16], [-1.94, 7.97, 30.45], [-8.38, 4.44, 30.5], [-3.17, 0.89, 48.59], [-0.54, 0.52, 48.62], [-5.86, 6.83, 47.93], [-4.95, -0.95, 47.94], [-7.17, -0.49, 47.6], [-4.56, 7.97, 47.3], [-3.71, 0.1, 47.08], [-4.86, 1.46, 46.65], [-2.18, 0.94, 46.38], [-6.78, 0.12, 45.42], [-4.14, -0.4, 45.36], [-5.25, 0.98, 44.92], [-8.56, -1.64, 44.62], [-5.93, 6.99, 44.31], [-8.15, 7.18, 44.11], [-7.22, -0.67, 43.83], [-1.72, -0.37, 43.41], [-5.7, 0.19, 43.31], [-5.46, 7.73, 42.2], [-7.62, -1.14, 42.1], [-3.93, 8.59, 41.68], [-3.01, 0.74, 41.4], [-5.22, 0.96, 41.14], [-0.78, 0.14, 40.88], [-5.91, 6.95, 40.61], [-5.25, -1.12, 40.18], [-4.38, 7.81, 40.08], [-7.17, -2.46, 38.98], [-6.3, 6.48, 38.87], [-5.64, -1.59, 38.46], [-6.54, -0.02, 38.17], [-3.91, 8.59, 37.92], [-4.31, -0.62, 37.66], [-5.2, 0.96, 37.38], [-8.77, -1.88, 36.96], [-7.91, 7.05, 36.86], [-1.62, -0.07, 35.75], [-5.59, 0.48, 35.65], [-4.33, 6.03, 35.23], [-5.21, 7.6, 34.95], [-5.63, -1.64, 34.77], [-7.84, -1.38, 34.43], [-3.88, 8.57, 34.14], [-3.18, 0.51, 33.71], [-0.54, -0.0, 33.63], [-5.15, -0.82, 32.7], [-4.28, 8.09, 32.41], [-3.62, 0.02, 32.0], [-8.83, 6.82, 31.79], [-4.4, 5.87, 31.44], [-2.39, 1.06, 31.12], [-5.72, -1.47, 31.16], [-6.83, -0.4, 30.5], [-4.17, -0.76, 30.49]], "largest_force_eV_per_A": 0.24}, "run_times": ["structure search with the learned potential PET-MAD and D3 (258 atoms): 699 s on 16 vCPUs (Intel Xeon).", "r²SCAN+rVV10 potentials and edges of a bulk crystal in our DFT code, 2 runs (3 to 9 atoms): 5 to 6 s each on 16 vCPUs (AMD EPYC).", "HSE06 band edges of a bulk crystal in our DFT code, 2 runs (3 to 9 atoms): 8 to 12 s each on 16 vCPUs (AMD EPYC).", "r²SCAN+rVV10 relaxation of a slab in our DFT code, 3 runs (96 to 258 atoms): 21 to 1,786 s each on 16 vCPUs (AMD EPYC).", "r²SCAN+rVV10 single point of a slab in our DFT code, 3 runs (96 to 258 atoms): 16 to 216 s each on 16 vCPUs (AMD EPYC, Intel Xeon)."]}